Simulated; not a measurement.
{"reaction": "Al(C2H5)(CH3)2 + Zn(C2H5)2 → Al(C2H5)2(CH3) + Zn(C2H5)(CH3)", "what": "Exchange of ligands in the gas: CH3 on Al changes places with C2H5 on the Zn of Zn(C2H5)2.", "about": "One reaction of two uncharged molecules in the gas. The first is a precursor for atomic layer or chemical vapour deposition, a fragment of one or the product of its earlier exchanges, and the other a co-reactant, etchant, by-product or radical that it may meet. Such reactions run where doses overlap, and are only analogues of those on a surface. The reaction was listed by rule, so the same pair may react faster in another way, and its molecules may never have been made. Each is taken as a monomer, though some, such as BH3 and many of Al's, dimerise. Formulas show which atoms are joined, and no multiple bonds.", "method": {"program": "PySCF 2.15.1, in Gaussian basis sets with density fitting. Elements beyond Kr have scalar-relativistic core potentials, and lighter ones no relativity.", "search": "The learned potential OrbMol-v2 searched each molecule's shapes, conformers and spins. It sought the path from random guesses with the bonds half made, and by drawing the free molecules together, and followed each saddle down on both sides. Isomers of one complex are taken to interconvert freely.", "structures": "The lowest few forms of each molecule and the lowest path's saddles were relaxed in ωB97X-D3(BJ), in def2-TZVP with def2-SVP on C and H. So were that path's intermediates, and the reactants' complex and the deepest one where the potential binds them by over 34 kJ/mol, in one whole spin. That functional also gave the harmonic vibrations (by finite differences), the dipoles, the Mayer bond orders and the Hirshfeld charges, whose free atoms are spherical, spin-restricted Hartree–Fock ones.", "energies": "Single points on those structures in def2-TZVPD, with no counterpoise correction. ωB97M-V is the main method, and each molecule has the spin that is lowest in it. Open shells are unrestricted, and so is a singlet saddle, pair's complex or molecule with a partly filled d shell, where ωB97X-D3(BJ) finds that lower. Those states were tested for stability only in that functional, from which the others start. The d⁰ molecules of Cr, Ru and Os were tested too, unless a doubt says otherwise, but are taken as open shells only where all four functionals prefer that by 8 kJ/mol or more, since exact exchange favours it. Other singlet molecules are restricted and untested. r²SCAN has no exact exchange, and usually puts barriers too low. Spin–orbit coupling is left out, but for the levels of free O, OH and halogen atoms, which are from separate first-order PBE0 runs in our DFT code.", "CCSD(T)": "On restricted Hartree–Fock orbitals with a frozen core, in def2-TZVPP, plus MP2's change on going to def2-QZVPP. It isn't extrapolated to a complete basis. Transition metals' outer s and p shells, and the d shells of Ga to Br and In to I, are correlated in these valence bases with no counterpoise correction, which overbinds their saddles and complexes (by up to 26 kJ/mol, or 39%, in a few tests in MP2).", "thermal_terms": "Ideal gases at 1 bar, of rigid rotors with unscaled harmonic vibrations, each in one conformer. The entropy of modes under about 100 cm⁻¹ is damped by Grimme's formula. All the methods share these terms."}, "known_errors": ["Against measurements on small molecules, ωB97M-V missed three of our five marks. Its reaction enthalpies are off by 7 kJ/mol on average (8%) in 27 cases with no transition metal, which passed, and by 20 (24%) in 14 with one, which missed. Its 16 rates of abstraction are off threefold on average, which passed. Its 12 other rates are off twentyfold, and their changes between like cases by 106%, which missed. The worst are its only two of transition metals: Ti(NMe2)4 with NH3 is ten million times too slow, for no known reason, and Fe(CO)4 with H2, which changes spin, 20,000 times too fast. Its 20 activation energies are off by 7 kJ/mol (42%), which missed. In that order CCSD(T), which lacks that Ti case, is off by 6%, 16%, elevenfold, eightfold and 21%. Four more cases have no calculated rate. Nearly all the rates are of silanes and germanes, and none is of Mo, W, Ru, Rh or Ir, nor of an exchange between centres, a silylation, an addition to an oxo or a transfer of O.", "In 47 random cases with a rate, most of them small, a separate search from other random starts gave one over ten times higher in 1 (2%), by 300,000 times, and over ten times lower in 2.", "DFT refines only the potential's lowest saddle for a stage, unless that fails. "], "molecules": {"Al(C2H5)(CH3)2": {"spin": "singlet", "reacting_bonds": ["Al–C 1.96 Å, order 1.07"], "charges_e": ["Al +0.58"], "dipole_D": 0.1, "symmetry_number": 1}, "Zn(C2H5)2": {"spin": "singlet", "reacting_bonds": ["Zn–C 1.96 Å, order 0.97"], "charges_e": ["Zn +0.48"], "dipole_D": 0.13, "symmetry_number": 2}, "Al(C2H5)2(CH3)": {"spin": "singlet", "reacting_bonds": ["Al–C 1.96 Å, order 1.02"], "charges_e": ["Al +0.58"], "dipole_D": 0.1, "symmetry_number": 1}, "Zn(C2H5)(CH3)": {"spin": "singlet", "reacting_bonds": ["Zn–C 1.94 Å, order 1.01"], "charges_e": ["Zn +0.48"], "dipole_D": 0.09, "symmetry_number": 1}}, "reaction_enthalpy_at_298_K_kJ_mol": {"ωB97M-V": -3.2, "PW6B95-D3(BJ)": -2.5, "PBE0-D3(BJ)": -2.5, "r²SCAN-D4": -1.6, "CCSD(T)": -0.7, "range": "2.5 kJ/mol, of values near zero", "signs": "too near zero to tell"}, "of_which_zero_point_kJ_mol": -0.1, "reaction_entropy_at_298_K_J_mol_K": -1.3, "ωB97M-V_reaction_free_energy_at_1_bar_kJ_mol": {"100 °C": -2.7, "200 °C": -2.6, "300 °C": -2.5, "400 °C": -2.3}, "paths": [{"whole_spin": "singlet", "tries": 289, "path": "The lowest found, which DFT didn't confirm whole, so it has no rate. A lower one may exist.", "stages": [{"no_saddle_in_DFT": "The potential has one between the reactants' complex and the products' complex. DFT converged no saddle from it.", "electronic_energy_of_the_potentials_saddle_over_the_free_reactants_kJ_mol": {"ωB97M-V": -58.6, "PW6B95-D3(BJ)": -63.5, "PBE0-D3(BJ)": -62.0, "r²SCAN-D4": -65.0, "range": "6.4 kJ/mol, 10% of their mean size", "signs": "agree"}}], "lowest_complexes_found": [{"what": "the products' complex", "enthalpy_over_the_free_reactants_at_298_K_kJ_mol": {"ωB97M-V": -49.8, "PW6B95-D3(BJ)": -51.6, "PBE0-D3(BJ)": -54.9, "r²SCAN-D4": -57.9, "range": "8.1 kJ/mol, 15% of their mean size", "signs": "agree"}, "entropy_at_298_K_J_mol_K": -203.0, "parting": ["Al–C 2.17 Å, order 0.51", "Zn–C 3.71 Å, order 0.00"], "forming": ["Al–C 1.97 Å, order 1.06", "Zn–C 2.12 Å, order 0.62"], "other_bonds_between_the_two": ["C–Zn 2.20 Å, order 0.46"], "charge_on_the_first_reactants_atoms_e": -0.03}, {"what": "the reactants' complex", "enthalpy_over_the_free_reactants_at_298_K_kJ_mol": {"ωB97M-V": -42.4, "PW6B95-D3(BJ)": -47.9, "PBE0-D3(BJ)": -46.7, "r²SCAN-D4": -48.8, "range": "6.4 kJ/mol, 14% of their mean size", "signs": "agree"}, "entropy_at_298_K_J_mol_K": -193.5, "parting": ["Al–C 2.00 Å, order 0.97", "Zn–C 2.06 Å, order 0.73"], "forming": ["Al–C 2.29 Å, order 0.32", "Zn–C 2.70 Å, order 0.11"], "charge_on_the_first_reactants_atoms_e": -0.17}]}], "run_times": ["search over shapes, conformers and spins, with the learned potential OrbMol-v2, 4 runs (12 to 19 atoms): 16 to 76 s each on 4 vCPUs (AMD EPYC, Intel Xeon).", "ωB97X-D3(BJ) relaxations and vibrations, and single points in four functionals, in PySCF, 2 runs (12 to 16 atoms): 303 to 486 s each on 4 vCPUs (AMD EPYC, Intel Xeon).", "ωB97X-D3(BJ) relaxations and vibrations, and single points in four functionals, in PySCF, 2 runs (15 to 19 atoms): 303 to 505 s each on 8 vCPUs (AMD EPYC).", "search for a reaction's path, with the learned potential OrbMol-v2, 2 runs (31 atoms): 3,025 to 3,354 s each on 16 vCPUs (AMD EPYC).", "ωB97X-D3(BJ) saddle search and vibrations, and single points in four functionals, in PySCF (31 atoms): 20,314 s on 16 vCPUs (AMD EPYC).", "ωB97X-D3(BJ) relaxation of a complex, its vibrations, and single points in four functionals, in PySCF, 2 runs (31 atoms): 3,728 to 3,972 s each on 16 vCPUs (AMD EPYC).", "CCSD(T) in a triple-zeta basis, and MP2 in that and a quadruple-zeta one, in PySCF, 3 runs (15 to 19 atoms): 735 to 1,734 s each on 16 vCPUs (AMD EPYC).", "CCSD(T) in a triple-zeta basis, and MP2 in that and a quadruple-zeta one, in PySCF (12 atoms): 575 s on 8 vCPUs (AMD EPYC)."]}